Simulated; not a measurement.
{"material": "R-3m PdCoO₂(01-12) on P2₁/c NdPO₄(010)", "family": "metals on semiconductors and insulators", "design": {"substrate": "NdPO4", "film": "PdCoO2", "fit": 1}, "method": "One abrupt interface between two stoichiometric slabs in vacuum, at 0 K, with the film strained to the substrate. Indices are on the axes of each space group's standard setting. Each crystal was relaxed beforehand in r²SCAN+rVV10 in VASP. The learned potential PET-MAD ranked its faces and endings, and with D3 chose the arrangement, and but for magnetic metals and some other magnets set the film's thinning and inner displacements and each slab's far face, which DFT holds as they are. r²SCAN+rVV10 in our DFT code (PAW, 480 eV, dipole correction) relaxed up to 6 Å on each side of the interface, and the same atoms of each slab alone, for up to three pairs of endings. The values are those of the pair with the highest work of separation less the cost of its two cuts, which is the potential's less what the bare slabs gain in DFT. Band edges are those of the unstrained bulk crystals in HSE06, plus any spin–orbit shift from r²SCAN in VASP, lined up by the atoms' potentials in each slab's middle, and followed to the interface along any field there.", "check_against_measurements": {"summary": "The barriers were compared with published measurements on 249 pairs, whatever face was measured and with a pair's two barriers related by its measured gap, and were 0.45 eV off for electrons and 0.53 for holes (root mean square), with the largest misses on wide gaps. Their differences between two substrates under one metal beat predicting none, though for electrons only narrowly without the gaps of over 5 eV, but those between two metals on one substrate didn't: they were 0.44 eV off against 0.38, though 70% of those measured at 0.2 eV or more had the right sign. The works were compared with those of 62 pairs, mostly from liquid drops on ceramics or glass and then raised by 28% (the median by which the solid metals' calculated surface energies exceed their liquids' measured surface tensions), and were 0.76 J/m² too high on average, most of all on nitrides, SiC and diamond, and their differences were worse than predicting none (1.04 against 0.54 J/m²). The dipole is unchecked. Where two metals' barriers were calculated to differ by 0.65 eV or more, the measured difference was typically a third of that, so a ranking of metals is the calculation's, and may not hold in real contacts. The 25 electron barriers that were calculated at 0.6 eV or less, with 1.5 eV or more for holes, were 0.5 eV too low on average. About a fifth of the library was added after this comparison: most of its magnets, ordered alloys and semimetals, every crystal of over 24 atoms, and those with Pr, Nd or a noble gas. Eleven electron barriers with those metals, seven of them Cr's, were then 0.77 eV off, or 0.43 without Cr on BN, which was 2.2 eV too low. Three more were stopped unfinished.", "properties": {"electron barrier": {"bar": "missed, with an error in a change of substrate of 0.63 eV, against a bar of 0.40 and 1.31 for predicting no change", "least_change_taken_as_resolved": "0.65 eV"}, "hole barrier": {"bar": "missed, with an error in a change of substrate of 0.80 eV, against a bar of 0.40 and 1.71 for predicting no change", "least_change_taken_as_resolved": "0.8 eV"}}, "failed": {"a barrier's change between two metals on one substrate": "an error of 0.44 eV, against a bar of 0.40 and 0.38 for predicting no change", "work of separation": "an error in a change of 1.04 J/m², against a bar of 0.45 and 0.54 for predicting no change"}}, "warnings": ["The 4f electrons of Nd are held in the core, as for a trivalent atom, by pslibrary's PAW files with an added f projector that was set by agreement with VASP.", "In real NdPO₄, 4f levels can lie inside this gap, which may then be narrower by half an eV or more, and neither code has them.", "Nothing tests how far the two crystals would react in time, or whether this interface could be grown. Other faces, endings or oxygen contents can give very different values."], "caution": "Some of these results are doubtful; see the notes after them.", "substrate": {"formula": "NdPO4", "space_group": "P2_1/c", "lattice_lengths_A": [6.391, 6.945, 8.117], "face": "(010)", "cells_in_the_ending": 1, "outer_planes_before_relaxing": "O, O at 0.7 Å, NdPO at 1.1 Å, O at 1.4 Å", "on_the_relaxed_bare_face": "each element's outermost atom lies at a depth of 0.0 Å for O, 1.0 Å for P and 1.1 Å for Nd", "hse06_gap_eV": 7.51, "r2scan_rvv10_gap_without_spin_orbit_coupling_eV": 6.37, "spin_orbit_coupling_included": true, "bare_ionisation_energy_eV": 8.34, "bare_electron_affinity_eV": 0.82}, "film": {"formula": "PdCoO2", "space_group": "R-3m", "lattice_lengths_A": [2.817, 2.817, 17.74], "face": "(01-12)", "cells_in_the_ending": 1, "outer_planes_before_relaxing": "O, PdCo at 0.5 Å, O at 1.1 Å, O at 2.4 Å", "on_the_relaxed_bare_face": "each element's outermost atom lies at a depth of 0.0 Å for O, 0.6 Å for Co and 0.6 Å for Pd", "note": "The lattice lengths are the unstrained crystal's, and the bare levels the strained film's.", "bare_work_function_eV": 5.02}, "fit": "5 cells of PdCoO₂(01-12) on 2 of NdPO₄(010), with [4-1-3-1] along [001], in 83.5 Å² and 244 atoms; the film is strained by +1.6% and −4.8% in the plane and +1.3% along its normal", "values": {"electron_barrier_eV": 4.2, "hole_barrier_eV": 3.31, "work_of_separation_J_per_m2": 1.0, "shortest_distance_across_A": 1.95, "interface_dipole_eV": -0.0}, "standard_errors": {}, "definitions": {"electron_barrier_eV": "The substrate's conduction edge less the Fermi level.", "hole_barrier_eV": "The Fermi level less the substrate's valence edge.", "work_of_separation_J_per_m2": "The energy to part the interface into two relaxed slabs, with the film still strained.", "shortest_distance_across_A": "The shortest distance between an atom of the substrate and one of the film.", "interface_dipole_eV": "How far joining raises the film's levels against the substrate's, from where a common vacuum level puts them."}, "search": ["the learned potential PET-MAD, with D3's dispersion, relaxed 32 placings, and has a work of separation of 0.98 J/m² for this one", "NdPO₄ ends, before relaxing and in one cell of its face, in O, O at 0.7 Å, NdPO at 1.1 Å, O at 1.4 Å", "PdCoO₂ ends, before relaxing and in one cell of its face, in O, PdCo at 0.5 Å, O at 1.1 Å, O at 2.4 Å", "the potential has no spin, and was given La in place of Nd"], "other_endings": [], "bonding": "shortest distance across 1.95 Å (Co–O, the film's atom first); contacts within 1.17 times their covalent radii and 0.7 Å of both atoms' shortest: Co–O 2.4 per nm² at 1.95–1.97 Å, O–Nd 3.6 per nm² at 2.43–2.61 Å", "structure": {"cell_A": [[4.812, 6.536, 0.0], [-7.969, 6.536, 0.0], [0.0, 0.0, 46.08]], "symbols": "O O Nd P O O O O P Nd O O O O Nd P O O O O P Nd O O O O Nd P O O O O P Nd O O O O Nd P O O O O P Nd O O O O Nd P O O O O P Nd O O O O Nd P O O O O P Nd O O O O Nd P O O O O P Nd O O O O Nd P O O O O P Nd O O O O Nd P O O O O P Nd O O O O Nd P O O O O P Nd O O O O Nd P O O O O P Nd O O O O Nd P O O O O P Nd O O O Co Pd O O Co Pd O O Co Pd O O Co Pd O O Co Pd O O Co Pd O O Co Pd O O Co Pd O O Co Pd O O Co Pd O O Co Pd O O Co Pd O O Co Pd O O Co Pd O O Co Pd O O Co Pd O O Co Pd O O Co Pd O O Co Pd O O Co Pd O O Co Pd O O Co Pd O O Co Pd O O Co Pd O O Co Pd O", "substrate_atoms": 144, "positions_from_the_learned_potential_A": [[-6.0, 8.32, 6.61], [-3.92, 9.74, 7.27], [-0.12, 1.97, 7.75], [-4.87, 8.57, 7.6], [-3.14, 12.59, 7.99], [-3.94, 7.34, 7.79], [0.3, 4.29, 8.13], [-5.58, 9.0, 8.93], [-0.57, 5.31, 8.9], [2.65, 5.06, 8.9], [0.47, 6.25, 9.5], [-3.03, 11.18, 9.98], [-0.08, 1.73, 10.16], [-3.5, 6.65, 10.79], [-5.79, 7.97, 11.19], [-2.62, 7.8, 11.27], [2.2, 4.06, 11.27], [-3.57, 8.92, 11.67], [0.46, 5.74, 12.18], [-0.18, 0.77, 12.46], [1.37, 4.55, 12.48], [-3.35, 11.24, 12.52], [0.39, 3.44, 12.88], [2.38, 4.91, 13.58], [-5.54, 8.16, 13.65], [-3.55, 9.64, 14.35], [0.2, 1.84, 14.71], [-4.53, 8.52, 14.75], [-2.98, 12.3, 14.77], [-3.61, 7.35, 15.1], [0.37, 4.08, 15.61], [-5.38, 9.03, 15.93], [-0.54, 5.25, 15.96], [2.6, 5.11, 15.99], [0.43, 6.37, 16.35], [-3.13, 11.43, 17.05], [-0.02, 1.64, 17.12], [-3.59, 6.7, 17.82], [-5.76, 7.97, 18.18], [-2.61, 7.82, 18.22], [2.23, 4.04, 18.25], [-3.53, 8.99, 18.57], [0.45, 5.72, 19.08], [-0.18, 0.77, 19.4], [1.37, 4.55, 19.43], [-3.35, 11.24, 19.46], [0.39, 3.44, 19.83], [2.38, 4.91, 20.53], [-5.54, 8.16, 20.6], [-3.55, 9.64, 21.3], [0.2, 1.84, 21.66], [-4.53, 8.52, 21.69], [-2.98, 12.3, 21.72], [-3.62, 7.34, 21.99], [0.42, 4.15, 22.51], [-5.36, 9.02, 22.9], [-0.54, 5.26, 22.91], [2.65, 5.11, 22.99], [0.34, 6.41, 23.39], [-3.08, 11.39, 24.04], [-0.16, 1.84, 24.15], [-3.61, 6.81, 24.7], [-5.85, 8.0, 25.21], [-2.58, 7.81, 25.25], [2.36, 4.08, 25.23], [-3.47, 8.84, 25.97], [0.81, 5.7, 26.5], [-0.09, 0.52, 26.2], [1.58, 4.37, 26.54], [-3.08, 11.14, 26.69], [0.58, 3.23, 26.73], [2.67, 4.3, 27.62], [0.39, 8.32, 6.61], [-2.34, 3.2, 7.27], [-1.7, 8.5, 7.75], [1.52, 8.57, 7.6], [-1.56, 6.06, 7.99], [2.45, 7.34, 7.79], [-1.28, 10.82, 8.13], [0.81, 9.0, 8.93], [-2.15, 11.84, 8.9], [-3.74, 5.06, 8.9], [-5.92, 6.25, 9.5], [-1.45, 4.64, 9.98], [-1.65, 8.27, 10.16], [2.89, 6.65, 10.79], [0.6, 7.97, 11.19], [-1.04, 1.27, 11.27], [-4.19, 4.06, 11.27], [-1.99, 2.39, 11.67], [-5.93, 5.74, 12.18], [-1.76, 7.31, 12.46], [-5.02, 4.55, 12.48], [-1.78, 4.7, 12.52], [-1.18, 9.97, 12.88], [-4.01, 4.91, 13.58], [0.85, 8.16, 13.65], [-1.97, 3.1, 14.35], [-1.38, 8.37, 14.71], [1.86, 8.52, 14.75], [-1.4, 5.77, 14.77], [2.78, 7.35, 15.1], [-1.2, 10.62, 15.61], [1.01, 9.03, 15.93], [-2.12, 11.79, 15.96], [-3.79, 5.11, 15.99], [-5.96, 6.37, 16.35], [-1.55, 4.89, 17.05], [-1.6, 8.18, 17.12], [2.8, 6.7, 17.82], [0.63, 7.97, 18.18], [-1.04, 1.29, 18.22], [-4.16, 4.04, 18.25], [-1.95, 2.45, 18.57], [-5.94, 5.72, 19.08], [-1.76, 7.31, 19.4], [-5.02, 4.55, 19.43], [-1.78, 4.7, 19.46], [-1.18, 9.97, 19.83], [-4.01, 4.91, 20.53], [0.85, 8.16, 20.6], [-1.97, 3.1, 21.3], [-1.38, 8.37, 21.66], [1.86, 8.52, 21.69], [-1.4, 5.77, 21.72], [2.77, 7.34, 21.99], [-1.17, 10.69, 22.53], [1.03, 9.02, 22.9], [-2.13, 11.81, 22.93], [-3.76, 5.11, 22.98], [-6.03, 6.44, 23.34], [-1.51, 4.8, 24.01], [-1.7, 8.44, 24.15], [2.71, 6.82, 24.69], [0.59, 8.0, 25.24], [-1.05, 1.25, 25.26], [-3.97, 4.09, 25.31], [-1.94, 2.31, 25.94], [-5.76, 5.72, 26.17], [-1.56, 7.1, 26.15], [-4.77, 4.6, 26.53], [-1.52, 4.66, 26.54], [-0.78, 9.94, 27.02], [-3.75, 5.15, 27.52], [-0.23, 1.96, 39.47], [-6.83, 7.44, 38.91], [2.73, 8.12, 38.9], [-5.92, 9.04, 38.45], [-7.19, 7.35, 37.1], [1.62, 2.4, 36.58], [3.7, 6.97, 36.55], [-4.89, 7.9, 36.02], [1.14, 2.28, 34.74], [-5.36, 7.78, 34.19], [-0.74, 1.9, 34.19], [-4.52, 9.36, 33.63], [-5.82, 7.67, 32.36], [-5.0, 9.25, 31.79], [0.26, 0.76, 31.83], [3.18, 6.91, 31.28], [-5.45, 9.14, 29.93], [2.81, 6.82, 29.48], [0.58, 2.22, 29.47], [-1.28, 1.84, 28.91], [-0.86, 4.58, 39.47], [0.5, 3.52, 38.91], [-2.71, 4.2, 38.9], [1.42, 5.12, 38.45], [0.15, 3.43, 37.1], [0.99, 5.01, 36.58], [-1.74, 3.05, 36.55], [2.44, 3.97, 36.02], [0.51, 4.9, 34.74], [1.98, 3.86, 34.19], [-1.38, 4.52, 34.19], [2.81, 5.44, 33.65], [1.52, 3.75, 32.36], [2.35, 5.33, 31.82], [-0.37, 3.37, 31.84], [-2.27, 2.98, 31.3], [1.9, 5.25, 29.99], [-2.65, 2.87, 29.5], [0.01, 4.84, 29.53], [-1.83, 4.42, 28.94], [-1.49, 7.19, 39.47], [-0.13, 6.13, 38.91], [-3.34, 6.81, 38.9], [0.79, 7.73, 38.45], [-0.48, 6.05, 37.1], [0.35, 7.63, 36.58], [-2.38, 5.66, 36.55], [1.81, 6.59, 36.02], [-0.12, 7.51, 34.74], [1.34, 6.48, 34.19], [-2.01, 7.13, 34.19], [2.18, 8.05, 33.64], [0.88, 6.36, 32.37], [1.71, 7.94, 31.81], [-1.02, 5.98, 31.83], [-2.9, 5.6, 31.23], [1.27, 7.82, 29.95], [-3.31, 5.48, 29.41], [-0.68, 7.43, 29.51], [-2.51, 7.07, 28.92], [-2.12, 9.81, 39.47], [-0.76, 8.75, 38.91], [-3.98, 9.43, 38.9], [0.16, 10.34, 38.45], [-1.11, 8.66, 37.1], [-0.28, 10.24, 36.58], [-3.01, 8.28, 36.55], [1.18, 9.2, 36.02], [-0.75, 10.13, 34.74], [0.71, 9.09, 34.19], [-2.64, 9.75, 34.19], [-3.26, 4.14, 33.64], [0.25, 8.98, 32.36], [-3.74, 4.02, 31.8], [-1.64, 8.6, 31.82], [-3.53, 8.22, 31.26], [-4.19, 3.89, 29.96], [-3.89, 8.13, 29.45], [-1.3, 10.07, 29.47], [-3.17, 9.71, 28.86], [-2.75, 12.42, 39.47], [-1.39, 11.36, 38.91], [3.36, 5.5, 38.9], [-5.29, 6.42, 38.45], [-1.75, 11.27, 37.1], [-5.72, 6.32, 36.58], [-3.64, 10.89, 36.55], [-4.26, 5.28, 36.02], [-6.2, 6.2, 34.74], [-4.73, 5.17, 34.19], [-3.27, 12.36, 34.19], [-3.89, 6.75, 33.63], [-5.19, 5.06, 32.35], [-4.36, 6.64, 31.79], [-2.27, 11.21, 31.81], [-4.15, 10.83, 31.24], [-4.79, 6.54, 29.92], [-4.62, 10.75, 29.43], [-6.7, 6.16, 29.49], [4.23, 5.78, 28.91]], "relaxed_positions_A": [[-6.0, 8.32, 6.61], [-3.92, 9.74, 7.27], [-0.12, 1.97, 7.75], [-4.87, 8.57, 7.6], [-3.14, 12.59, 7.99], [-3.94, 7.34, 7.79], [0.3, 4.29, 8.13], [-5.58, 9.0, 8.93], [-0.57, 5.31, 8.9], [2.65, 5.06, 8.9], [0.47, 6.25, 9.5], [-3.03, 11.18, 9.98], [-0.08, 1.73, 10.16], [-3.5, 6.65, 10.79], [-5.79, 7.97, 11.19], [-2.62, 7.8, 11.27], [2.2, 4.06, 11.27], [-3.57, 8.92, 11.67], [0.46, 5.74, 12.18], [-0.18, 0.77, 12.46], [1.37, 4.55, 12.48], [-3.35, 11.24, 12.52], [0.39, 3.44, 12.88], [2.38, 4.91, 13.58], [-5.54, 8.16, 13.65], [-3.55, 9.64, 14.35], [0.2, 1.84, 14.71], [-4.53, 8.52, 14.75], [-2.98, 12.3, 14.77], [-3.61, 7.35, 15.1], [0.37, 4.08, 15.61], [-5.38, 9.03, 15.93], [-0.54, 5.25, 15.96], [2.6, 5.11, 15.99], [0.43, 6.37, 16.35], [-3.13, 11.43, 17.05], [-0.02, 1.64, 17.12], [-3.59, 6.7, 17.82], [-5.76, 7.97, 18.18], [-2.61, 7.82, 18.22], [2.23, 4.04, 18.25], [-3.53, 8.99, 18.57], [0.45, 5.72, 19.08], [-0.18, 0.77, 19.4], [1.37, 4.55, 19.43], [-3.35, 11.24, 19.46], [0.39, 3.44, 19.83], [2.38, 4.91, 20.53], [-5.54, 8.16, 20.6], [-3.55, 9.64, 21.3], [0.2, 1.84, 21.66], [-4.53, 8.52, 21.69], [-2.98, 12.3, 21.72], [-3.6, 7.34, 21.99], [0.43, 4.12, 22.49], [-5.37, 9.01, 22.9], [-0.54, 5.23, 22.89], [2.65, 5.12, 22.93], [0.36, 6.37, 23.39], [-3.1, 11.36, 24.01], [-0.14, 1.82, 24.08], [-3.63, 6.8, 24.63], [-5.85, 7.98, 25.12], [-2.58, 7.78, 25.17], [2.35, 4.06, 25.1], [-3.46, 8.82, 25.89], [0.79, 5.68, 26.38], [-0.08, 0.49, 26.11], [1.6, 4.36, 26.41], [-3.05, 11.11, 26.53], [0.6, 3.22, 26.62], [2.72, 4.32, 27.47], [0.39, 8.32, 6.61], [-2.34, 3.2, 7.27], [-1.7, 8.5, 7.75], [1.52, 8.57, 7.6], [-1.56, 6.06, 7.99], [2.45, 7.34, 7.79], [-1.28, 10.82, 8.13], [0.81, 9.0, 8.93], [-2.15, 11.84, 8.9], [-3.74, 5.06, 8.9], [-5.92, 6.25, 9.5], [-1.45, 4.64, 9.98], [-1.65, 8.27, 10.16], [2.89, 6.65, 10.79], [0.6, 7.97, 11.19], [-1.04, 1.27, 11.27], [-4.19, 4.06, 11.27], [-1.99, 2.39, 11.67], [-5.93, 5.74, 12.18], [-1.76, 7.31, 12.46], [-5.02, 4.55, 12.48], [-1.78, 4.7, 12.52], [-1.18, 9.97, 12.88], [-4.01, 4.91, 13.58], [0.85, 8.16, 13.65], [-1.97, 3.1, 14.35], [-1.38, 8.37, 14.71], [1.86, 8.52, 14.75], [-1.4, 5.77, 14.77], [2.78, 7.35, 15.1], [-1.2, 10.62, 15.61], [1.01, 9.03, 15.93], [-2.12, 11.79, 15.96], [-3.79, 5.11, 15.99], [-5.96, 6.37, 16.35], [-1.55, 4.89, 17.05], [-1.6, 8.18, 17.12], [2.8, 6.7, 17.82], [0.63, 7.97, 18.18], [-1.04, 1.29, 18.22], [-4.16, 4.04, 18.25], [-1.95, 2.45, 18.57], [-5.94, 5.72, 19.08], [-1.76, 7.31, 19.4], [-5.02, 4.55, 19.43], [-1.78, 4.7, 19.46], [-1.18, 9.97, 19.83], [-4.01, 4.91, 20.53], [0.85, 8.16, 20.6], [-1.97, 3.1, 21.3], [-1.38, 8.37, 21.66], [1.86, 8.52, 21.69], [-1.4, 5.77, 21.72], [2.79, 7.34, 21.99], [-1.15, 10.66, 22.51], [1.01, 9.01, 22.9], [-2.12, 11.78, 22.91], [-3.76, 5.13, 22.92], [-6.01, 6.4, 23.34], [-1.54, 4.77, 23.97], [-1.69, 8.42, 24.07], [2.69, 6.81, 24.63], [0.58, 7.99, 25.13], [-1.05, 1.23, 25.19], [-4.0, 4.09, 25.16], [-1.95, 2.31, 25.86], [-5.75, 5.75, 26.14], [-1.54, 7.04, 26.04], [-4.76, 4.6, 26.4], [-1.48, 4.62, 26.39], [-0.79, 9.94, 26.87], [-3.67, 5.07, 27.38], [-0.13, 1.98, 39.33], [-6.74, 7.45, 38.76], [2.83, 8.13, 38.75], [-5.82, 9.05, 38.3], [-7.09, 7.37, 36.96], [1.71, 2.41, 36.43], [3.79, 6.98, 36.4], [-4.8, 7.91, 35.87], [1.24, 2.3, 34.6], [-5.27, 7.8, 34.04], [-0.65, 1.92, 34.04], [-4.43, 9.38, 33.49], [-5.74, 7.68, 32.21], [-4.91, 9.26, 31.65], [0.35, 0.76, 31.67], [3.27, 6.92, 31.15], [-5.38, 9.15, 29.8], [2.88, 6.82, 29.34], [0.66, 2.22, 29.33], [-1.2, 1.84, 28.79], [-0.76, 4.59, 39.33], [0.6, 3.53, 38.76], [-2.62, 4.21, 38.75], [1.51, 5.13, 38.3], [0.24, 3.45, 36.96], [1.08, 5.03, 36.43], [-1.65, 3.06, 36.4], [2.54, 3.99, 35.87], [0.61, 4.91, 34.6], [2.07, 3.88, 34.04], [-1.28, 4.53, 34.04], [2.91, 5.45, 33.51], [1.6, 3.76, 32.21], [2.44, 5.34, 31.67], [-0.29, 3.37, 31.69], [-2.18, 2.99, 31.16], [1.97, 5.25, 29.86], [-2.57, 2.87, 29.36], [0.08, 4.85, 29.4], [-1.76, 4.42, 28.79], [-1.4, 7.21, 39.33], [-0.03, 6.15, 38.76], [-3.25, 6.83, 38.75], [0.88, 7.74, 38.3], [-0.39, 6.06, 36.96], [0.45, 7.64, 36.43], [-2.28, 5.68, 36.4], [1.91, 6.6, 35.87], [-0.03, 7.53, 34.6], [1.44, 6.49, 34.04], [-1.91, 7.15, 34.04], [2.27, 8.07, 33.5], [0.96, 6.37, 32.22], [1.79, 7.95, 31.67], [-0.93, 6.0, 31.68], [-2.81, 5.61, 31.09], [1.35, 7.83, 29.82], [-3.24, 5.48, 29.26], [-0.6, 7.44, 29.34], [-2.45, 7.08, 28.76], [-2.03, 9.82, 39.33], [-0.66, 8.76, 38.76], [-3.88, 9.44, 38.75], [0.25, 10.36, 38.3], [-1.02, 8.67, 36.96], [-0.18, 10.26, 36.43], [-2.91, 8.29, 36.4], [1.28, 9.22, 35.87], [-0.66, 10.14, 34.6], [0.81, 9.1, 34.04], [-2.54, 9.76, 34.04], [-3.17, 4.15, 33.5], [0.33, 8.99, 32.21], [-3.64, 4.03, 31.66], [-1.56, 8.61, 31.67], [-3.44, 8.23, 31.12], [-4.11, 3.89, 29.83], [-3.82, 8.13, 29.31], [-1.23, 10.07, 29.35], [-3.1, 9.72, 28.71], [-2.66, 12.44, 39.33], [-1.3, 11.38, 38.76], [3.46, 5.52, 38.75], [-5.19, 6.44, 38.3], [-1.65, 11.29, 36.96], [-5.63, 6.33, 36.43], [-3.54, 10.91, 36.4], [-4.17, 5.3, 35.87], [-6.1, 6.22, 34.6], [-4.64, 5.18, 34.04], [-3.17, 12.38, 34.04], [-3.8, 6.76, 33.49], [-5.11, 5.07, 32.2], [-4.27, 6.65, 31.64], [-2.18, 11.22, 31.66], [-4.06, 10.83, 31.1], [-4.71, 6.54, 29.8], [-4.55, 10.76, 29.29], [-6.63, 6.16, 29.34], [4.3, 5.78, 28.76]], "largest_force_eV_per_A": 0.056}, "notes_on_the_results": {"known_limit": "Against measurements of liquid metals on crystals with a gap, this method's works of separation did worse than predicting no change. They are those of ideal, clean faces, and can be many times the measured ones, above all on diamond, SiC and nitrides. "}, "run_times": ["structure search with the learned potential PET-MAD and D3 (244 atoms): 666 s on 16 vCPUs (AMD EPYC).", "r²SCAN+rVV10 potentials and edges of a bulk crystal in our DFT code (24 atoms): 10 s on 16 vCPUs (AMD EPYC).", "HSE06 band edges of a bulk crystal in our DFT code (24 atoms): 28 s on 60 vCPUs (AMD EPYC).", "r²SCAN+rVV10 relaxation of a slab in our DFT code, 3 runs (100 to 244 atoms): 70 to 1,829 s each on 16 vCPUs (Intel Xeon).", "r²SCAN+rVV10 single point of a slab in our DFT code (244 atoms): 467 s on 60 vCPUs (Intel Xeon).", "r²SCAN+rVV10 single point of a slab in our DFT code, 2 runs (100 to 144 atoms): 48 to 298 s each on 16 vCPUs (AMD EPYC, Intel Xeon)."]}